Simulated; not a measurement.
{"formula": "Fr2In3", "space_group": "I4/mmm", "property": "plasma frequency and Fermi velocity", "method": {"name": "r²SCAN", "program": "The DFT code and BoltzTraP2 26.3.1", "known_error": "In our tests on 28 metals, its plasma frequencies missed the measured ones by 13% in the median and were mostly too high, most of all in the magnets Fe and FeSn, at 1.7 and 2.6 times the measured."}, "notes": ["The remaining notes are on the crystal's structure and ground state.", "Nearly all the compounds of Fr from which the hull is built are copies of like elements' compounds, so a missing competing phase is likelier than usual."], "caution": "Some of these results are doubtful; see the notes after them.", "values": {"plasma_frequency_eV": null, "rms_fermi_velocity_1e5_m_per_s": null, "resistivity_times_mean_free_path_1e-16_ohm_m2": null}, "structure": {"cell": {"a": 7.004, "c": 17.228}, "sites": [["Fr", "4d", 0, 0.5, 0.25], ["Fr", "4e", 0, 0, 0.3873], ["In", "4e", 0, 0, 0.1357], ["In", "8i", 0.2946, 0, 0]], "relaxed_in": "r²SCAN", "starting_structure": "a guess, made by putting other elements into another crystal's structure, with its cell estimated from like compounds, by learned potentials and a fit to DFT's volumes"}, "ground_state": {"method": "r²SCAN", "program": "dft", "energy_above_hull_meV_per_atom": 0, "magnetic_order": "none"}, "notes_on_the_results": {"notes": ["The sums over the Fermi surface are at 300 K, without spin–orbit coupling. The plasma frequency is Drude's, unscreened. All electrons are taken to have one mean free path λ, which isn't calculated. Correlations that make electrons heavier are left out. The figures below failed a check, so they are only a guide, and aren't given as values.", "The plasma frequency is 0.89 eV in the ab plane and 0.31 along c, with a root mean square of 0.74. The root-mean-square velocity is 3.63 × 10⁵ m/s. On their own k-mesh, these sums have 0.068 states per eV and atom at the Fermi level.", "The resistivity times λ is 276 × 10⁻¹⁶ Ω m² in the ab plane and 1400 along c, with a harmonic mean of 378. A product of over 999 isn't given as a value, since it is only rough, and the k-mesh's noise can make it far too low.", "These figures fail our check of the slopes at some points, where the interpolated ones are about 6% too shallow.", "The remaining notes are on the crystal's structure and ground state.", "The ground state's bands, in r²SCAN, touch or overlap only slightly, and that functional can close a real gap."]}, "run_times": {"this_property": ["r²SCAN single point with band energies (10 atoms, 75 k-points, bands at 27 k-points): 51 s on 4 vCPUs (Intel Xeon).", "r²SCAN single point with band energies, 19 runs (10 atoms, 75 k-points): from 8 s (bands at 60 k-points) to 9.6 min (bands at 2,722 k-points) on 16 vCPUs, summing to 57 min.", "BoltzTraP2, band interpolation and Boltzmann transport, 6 runs (10 atoms): from 2 s (3 bands, 27 irreducible k-points) to 39 s (4 bands, 2,326 irreducible k-points) on 4 vCPUs (AMD EPYC), summing to 57 s.", "BoltzTraP2, band interpolation and Boltzmann transport, 2 runs (10 atoms, 4 bands): 3.2 min (6,664 irreducible k-points) and 14 min (13,611 irreducible k-points) on 32 vCPUs (Intel Xeon).", "Together these used 24 vCPU-hours."]}}